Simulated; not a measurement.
{"series": "Pairs of Zr on a site of Y with a defect on a site of Y in bixbyite Y2O3, at the charge -1", "what_changes": "the partner", "about": "These values are gathered from the members' own records, and the series may have further members that aren't given here. A pair of members is compared in the methods that have both. The methods disagree on it if two put it in opposite orders, each by more than any stated margin, and it's otherwise too close to tell if one is within that margin. Signs are counted likewise. A percentage is null where the mean size is within the margin. Agreement between methods doesn't show that they're right.", "quantities": [{"quantity": "the relaxation volume with the Fermi level tied to the valence band's edge, in Å³", "methods_and_checks": ["Plane-wave PAW DFT, from supercells' stresses, with each method on its own lattice. Against measurements, and as a share of their mean size, HSE06 missed the volumes of 12 dopants in Si, Ge, GaAs and diamond by 20% on average, the pressure shifts of 16 levels in Si, Ge, GaAs and InP by 19%, and the traceless dipoles of 6 defects in Si and diamond by 26%, with every clear sign right. Most of those levels' shifts are largely the band's own. No other host was checked, and so no oxide or nitride."], "members": [{"member": "Ca on a site of Y", "HSE06": -2.4, "DD-r²SCAN": -2.6, "r²SCAN": -2.6, "HSEsol": -2.6}, {"member": "Ge on a site of Y", "HSE06": 1.5, "DD-r²SCAN": 1.0, "r²SCAN": 1.1}, {"member": "Si on a site of Y", "HSE06": -0.1, "DD-r²SCAN": -0.6, "r²SCAN": -0.5}, {"member": "Zr on a site of Y", "HSE06": -5.2, "DD-r²SCAN": -5.5, "r²SCAN": -5.5}], "agreement": {"margin": 0.7, "all methods": {"on_each_member's_sign": {"agree": 3, "disagree": 0, "too_close_to_tell": 1}, "on_each_pair's_order": {"agree": 6, "disagree": 0}}, "DD-r²SCAN against HSE06": {"on_each_member's_sign": {"agree": 3, "disagree": 0, "too_close_to_tell": 1}, "on_each_pair's_order": {"agree": 6, "disagree": 0}, "mean_difference": -0.375, "mean_absolute_difference_as_percent_of_the_mean_size": 16.3, "mean_absolute_difference_in_changes_between_members_as_percent_of_their_mean_size": 4.9}, "r²SCAN against HSE06": {"on_each_member's_sign": {"agree": 3, "disagree": 0, "too_close_to_tell": 1}, "on_each_pair's_order": {"agree": 6, "disagree": 0}, "mean_difference": -0.325, "mean_absolute_difference_as_percent_of_the_mean_size": 14.1, "mean_absolute_difference_in_changes_between_members_as_percent_of_their_mean_size": 3.1}}}]}